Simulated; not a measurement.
{"property": "segregation of a dopant, solute or vacancy to a planar fault", "host": "SiC", "host_structure": "4H", "fault": "stacking fault (4,1) on (0 0 0 1)", "guest": "S on a site of Si, neutral", "series": ["Guests on sites of Si at the stacking fault (4,1) on (0 0 0 1) in 4H-SiC"], "definition": "A segregation energy is that of the cell with the guest at a site, less that with it at the reference, 9.8 Å from the fault's middle. A negative one means that the fault binds the guest. The fault's numbers are Zhdanov's, counted towards the Si face. The record is for this charge alone, which needn't be the stable one. The perfect crystal has two unlike sites, and the reference is the lower, which is cubic. Far from the fault the hexagonal one lies 0.021 eV higher in r²SCAN, and that much of such a site's energy isn't the fault's doing.", "method": "r²SCAN in VASP 6.6.1, with plane waves and PAW, in a fixed periodic cell of 216 sites, in which the faults lie 23 Å apart and the guest 10.7 Å from its images. The learned potential PET-MAD, which knows no charge, relaxed 24 starts, with the guest or its neighbours pushed off each site. r²SCAN relaxed every atom, from each ideal site, and from six pushes of the guest or a neighbour, shaken and without symmetry. It took the PAW files C, Si and S, and our own optimiser moved the atoms. Any Bader charges are critic2's, on VASP's grid, and any moments are within the PAW spheres. The plane waves had a cutoff of 500 eV, with Gaussian smearing of 0.01 eV, and energies are taken to zero width. The k-mesh was 2×2×1, shifted off Γ. Each final structure was run with and without spin, unless it had closed shells and a gap of over 0.4 eV, and the lower state kept. HSE06 and PBEsol repeated the main sites as single points on r²SCAN's structures, at 500 and 500 eV. The structures were scaled by 1.001 for PBEsol, which brings the pure host to that functional's own volume. HSE06 began from r²SCAN's spin, at the one k-point (¼, ¼, ¼) and with a coarser grid for the orbitals, and its energies add r²SCAN's change from those to its own mesh and grid. There is no spin–orbit coupling, and no vibration or temperature. Neighbours are listed out to 2.30 Å, or to 1.22 times the nearest one's distance if that is more. The clean fault's and the perfect crystal's values are from smaller cells, with their own meshes and cutoffs.", "known_errors": "No segregation energy has been checked against a measurement. Wider or longer cells moved ten guests' energies by 0.003 eV (3%) on average, and at most by 0.019. A search with about three times the starts, and harder shakes, changed one of 32 cases drawn at random by over 0.01 eV: an interstitial H, by 0.08. None of those guests had a lone pair. Any checks and tests that are quoted were made in another program, our DFT code, on like cells. On 33 cases in semiconductors, the two programs' segregation energies differed on average by 0.005 eV (2%) in r²SCAN and 0.004 (2%) in HSE06, and at most by 0.04 of 1.5 eV.", "doubts": ["Some of these results are doubtful; see the notes after them."], "agreement": "The methods agree on the sign. They span 0.036, or 31% of their mean size.", "sites": [{"height_ang": 0.31, "r2SCAN": {"without_the_guest": {"stacking": "cubic", "neighbours_ang": "3 C at 1.883, 1 C at 1.888"}, "neighbours_ang": "3 C at 1.802", "move_off_the_site_ang": 0.55, "bader_charge_e": 0.1, "gap_on_a_mesh_that_misses_the_band_edges_eV": 1.2}}, {"height_ang": -2.21, "r2SCAN": {"without_the_guest": {"stacking": "cubic", "neighbours_ang": "3 C at 1.883, 1 C at 1.888"}, "neighbours_ang": "3 C at 1.800", "move_off_the_site_ang": 0.54, "bader_charge_e": 0.1, "gap_on_a_mesh_that_misses_the_band_edges_eV": 1.14}}, {"height_ang": 2.82, "r2SCAN": {"without_the_guest": {"stacking": "hexagonal", "neighbours_ang": "3 C at 1.885, 1 C at 1.893"}, "neighbours_ang": "3 C at 1.804", "move_off_the_site_ang": 0.58, "bader_charge_e": 0.1, "gap_on_a_mesh_that_misses_the_band_edges_eV": 1.24}}, {"height_ang": -4.72, "r2SCAN": {"without_the_guest": {"stacking": "cubic", "neighbours_ang": "3 C at 1.882, 1 C at 1.888"}, "neighbours_ang": "3 C at 1.801", "move_off_the_site_ang": 0.27, "bader_charge_e": 0.3, "gap_on_a_mesh_that_misses_the_band_edges_eV": 0.63}}, {"height_ang": -9.76, "role": "the reference", "stands_at_eV": 0.0, "r2SCAN": {"without_the_guest": {"stacking": "cubic", "neighbours_ang": "3 C at 1.882, 1 C at 1.887"}, "neighbours_ang": "3 C at 1.805", "move_off_the_site_ang": 0.25, "bader_charge_e": 0.3, "gap_on_a_mesh_that_misses_the_band_edges_eV": 0.64}}, {"height_ang": 10.38, "r2SCAN": {"without_the_guest": {"stacking": "hexagonal", "neighbours_ang": "3 C at 1.885, 1 C at 1.893"}, "neighbours_ang": "1 C at 1.787, 2 C at 1.801", "move_off_the_site_ang": 0.6, "bader_charge_e": 0.1, "gap_on_a_mesh_that_misses_the_band_edges_eV": 1.2}}], "relaxation_volume_at_the_reference_from_the_cell's_pressure_r2SCAN_ang3": 3.9, "clean_fault_r2SCAN": {"energy_mJ_per_m2": 15.2, "expansion_along_the_normal_ang": -0.001, "volume_for_each_site_ang3": 10.31}, "perfect_crystal_r2SCAN": {"space_group": "P6_3mc (186)", "unstrained_cell_to_which_the_indices_refer": {"a_ang": 3.076, "b_ang": 3.076, "c_ang": 10.071, "alpha": 90.0, "beta": 90.0, "gamma": 120.0}, "bulk_modulus_at_fixed_shape_and_sites_GPa": 228, "unstrained_gap_on_its_own_denser_mesh_eV": 2.61}, "structures_r2SCAN": {"about": "The atoms are those nearest the guest, in Å from it, with z along the fault's normal.", "cell_ang": [[9.228, -5.328, 0.0], [0.0, 10.655, 0.0], [0.0, 0.0, 22.658]], "at_a_height_of_0.31_ang": ["S 0.000 0.000 0.000", "C -1.556 -0.899 -0.124", "C 0.000 1.797 -0.124", "C 1.556 -0.899 -0.124", "C 0.000 -0.001 2.561", "Si -1.535 -0.887 -2.024", "Si 0.000 1.772 -2.024", "Si 1.535 -0.887 -2.024", "Si 1.556 2.660 0.581", "Si 3.082 0.017 0.581", "Si -1.526 -2.678 0.581", "Si 1.526 -2.678 0.581", "Si -3.082 0.017 0.580", "Si -1.556 2.660 0.580", "C 1.550 0.894 -2.616", "C 0.000 -1.790 -2.616", "C -1.550 0.894 -2.616"], "at_the_reference": ["S 0.000 0.000 0.000", "C -0.136 -1.668 -0.673", "C 1.377 0.952 -0.673", "C -0.119 0.069 1.801", "C -2.072 1.196 -0.861", "Si 2.931 0.091 -0.071", "Si 1.386 -2.585 -0.071", "Si 1.403 -0.810 2.456", "Si -1.748 -0.780 2.405", "Si -0.199 1.904 2.405", "Si 1.304 2.787 -0.085", "Si -1.762 -2.523 -0.085", "Si -0.207 -1.632 -2.618", "Si 1.310 0.995 -2.618", "C -0.233 0.135 -3.219", "Si -3.318 0.159 -0.130", "Si -1.797 2.794 -0.130", "Si -1.821 1.051 -2.607", "C 2.884 -1.665 -0.711", "C 2.905 0.106 1.808", "C 1.360 -2.569 1.808"]}, "notes_on_the_results": {"doubts": ["The lowest form found isn't the same at every site, so a lower one may have been missed at some.", "The guest or a neighbour lies off its site at the reference, and some sites have another form or direction, which feels its images differently. In five such cases, our DFT code's r²SCAN energies in a cell with twice the sites differed by 0.01 to 0.04 eV (2 to 28%) at the main site, and by up to 0.09 eV at others."]}, "run_times": ["r²SCAN relaxation of the perfect crystal, in VASP (8 atoms): 614 s on 16 vCPUs (AMD EPYC).", "r²SCAN relaxation of a fault, with single points of it and of the perfect crystal, in VASP (18 atoms): 239 s on 32 vCPUs (AMD EPYC).", "a search of a guest's sites and forms on the learned potential PET-MAD (216 atoms): 138 s on 16 vCPUs (AMD EPYC).", "r²SCAN runs of the wide cell without a guest, in VASP, 2 runs (216 atoms): 452 to 3,154 s each on 32 vCPUs (AMD EPYC).", "r²SCAN relaxation and single point of a guest at one site, in VASP, 42 runs (216 atoms): 1,650 to 5,943 s each on 32 vCPUs (AMD EPYC, Intel Xeon).", "HSE06 single points on r²SCAN's structures, in VASP, 3 runs (216 atoms): 1,360 to 1,507 s each on 32 vCPUs (AMD EPYC).", "PBEsol search for the perfect crystal's volume, in VASP (8 atoms): 41 s on 16 vCPUs (AMD EPYC).", "PBEsol single points on r²SCAN's structures, in VASP, 3 runs (216 atoms): 244 to 269 s each on 32 vCPUs (AMD EPYC)."]}